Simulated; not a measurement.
{"reaction": "HfCpCl3 + Si(OH)3(Si(OH)3) → Hf(Si(OH)3)CpCl2 + SiCl(OH)3", "site": "Si(OH)3(Si(OH)3) stands for an oxygen vacancy, which is an Si–Si bond. The surface is silica.", "what": "Exchange. It breaks Hf–Cl and Si–Si, and makes Hf–Si and Si–Cl.", "abbreviations": {"Cp": "cyclopentadienyl, C5H5"}, "about": "In area-selective deposition, unwanted growth often starts at a few sites or flaws of the surface that should stay bare. This is one first reaction at such a site, of a precursor, a fragment of one, an inhibitor, a co-reactant or a by-product. The second reactant is a small molecule that stands for one site of a surface, and its other groups only cap the bonds that would go on into the solid. It's free in the gas, so it lacks the solid's stiffness, crowding and neighbouring sites, and a cap that bends round and binds can set a value or a trend. Each molecule is taken as a monomer, though some dimerise, as many of Al's do. The entropies and rates are those of two free molecules, so they don't give a chance of sticking to a surface. The reaction was listed by rule, so the same pair may react faster in another way, and its molecules may never have been made. A complex may be held by a cap, and needn't be the lowest. Formulas show which atoms were joined at the start, and no multiple bonds.", "method": {"program": "PySCF 2.15.1, in Gaussian basis sets with density fitting. Elements beyond Kr have scalar-relativistic core potentials, and lighter ones no relativity.", "search": "The learned potential OrbMol-v2 searched each molecule's shapes, conformers and spins. It sought the path from random guesses with the bonds half made, and by drawing the free molecules together, and followed each saddle down on both sides. Isomers of one complex are taken to interconvert freely.", "structures": "The lowest few forms of each molecule and the lowest path's saddles were relaxed in ωB97X-D3(BJ), in def2-TZVP with def2-SVP on C and H. So were that path's intermediates, and the reactants' complex and the deepest one where the potential binds them by over 34 kJ/mol, in one whole spin. That functional also gave the harmonic vibrations (by finite differences), the dipoles, the Mayer bond orders and the Hirshfeld charges, whose free atoms are spherical, spin-restricted Hartree–Fock ones.", "energies": "Single points on those structures in def2-TZVPD, with no counterpoise correction. ωB97M-V is the main method, and each molecule has the spin that is lowest in it. Open shells are unrestricted, and so is a singlet saddle, pair's complex or molecule with a partly filled d shell, where ωB97X-D3(BJ) finds that lower. Those states were tested for stability only in that functional, from which the others start. The d⁰ molecules of Cr, Ru and Os were tested too, unless a doubt says otherwise, but are taken as open shells only where all four functionals prefer that by 8 kJ/mol or more, since exact exchange favours it. Other singlet molecules are restricted and untested. r²SCAN has no exact exchange, and usually puts barriers too low. Spin–orbit coupling is left out, but for the levels of free O, OH and halogen atoms, which are from separate first-order PBE0 runs in our DFT code.", "thermal_terms": "Ideal gases at 1 bar, of rigid rotors with unscaled harmonic vibrations, each in one conformer. The entropy of modes under about 100 cm⁻¹ is damped by Grimme's formula. All the methods share these terms.", "rates": "Transition-state theory from the free reactants over each saddle, with Eckart's tunnelling. That is in series with their meeting, as hard spheres 5 Å across, and with the products' parting, by detailed balance with such a meeting (or for a single product, with its falling apart at kT/h). They're forward rates, in the limit of high pressure, with any complex in a steady state. An error of 10 kJ/mol changes one eightfold at 300 °C. The shared entropies' error can be tenfold too, and isn't in the spread."}, "known_errors": ["Against measurements on small molecules, ωB97M-V missed three of our five marks. Its reaction enthalpies are off by 7 kJ/mol on average (8%) in 27 cases with no transition metal, which passed, and by 20 (24%) in 14 with one, which missed. Its 16 rates of abstraction are off threefold on average, which passed. Its 12 other rates are off twentyfold, and their changes between like cases by 106%, which missed. The worst are its only two of transition metals: Ti(NMe2)4 with NH3 is ten million times too slow, for no known reason, and Fe(CO)4 with H2, which changes spin, 20,000 times too fast. Its 20 activation energies are off by 7 kJ/mol (42%), which missed. In that order CCSD(T), which lacks that Ti case, is off by 6%, 16%, elevenfold, eightfold and 21%. Four more cases have no calculated rate. Nearly all the rates are of silanes and germanes, and none is of Mo, W, Ru, Rh or Ir, nor of an exchange between centres, a silylation, an addition to an oxo or a transfer of O.", "DFT refines only the potential's lowest saddle for a stage, unless that fails. ", "No site's model was checked against a measurement on a surface. So a small difference between two sites may be chance."], "molecules": {"HfCpCl3": {"spin": "singlet", "reacting_bonds": ["Hf–Cl 2.35 Å, order 1.10"], "charges_e": ["Hf +0.56"], "dipole_D": 4.32, "symmetry_number": 1}, "Si(OH)3(Si(OH)3)": {"spin": "singlet", "reacting_bonds": ["Si–Si 2.32 Å, order 0.88"], "charges_e": ["Si +0.42"], "dipole_D": 0.12, "symmetry_number": 2}, "Hf(Si(OH)3)CpCl2": {"spin": "singlet", "reacting_bonds": ["Hf–Si 2.68 Å, order 0.94"], "charges_e": ["Hf +0.49"], "dipole_D": 2.42, "symmetry_number": 1}, "SiCl(OH)3": {"spin": "singlet", "reacting_bonds": ["Si–Cl 2.06 Å, order 1.13"], "charges_e": ["Si +0.52"], "dipole_D": 0.68, "symmetry_number": 3}}, "of_which_zero_point_kJ_mol": -2.1, "reaction_entropy_at_298_K_J_mol_K": 1.7, "doubts": ["Some of these results are doubtful; see the notes after them."], "notes_on_the_results": {"doubts": ["The highest saddle is also held by another of the model's groups (Hf–O 2.20 Å, order 0.44; Hf–O 2.22 Å, order 0.45). Unless that is a neighbouring group of the site itself, a surface may not offer it, so the saddle may lie too low.", "Only one of the two searches found the lowest saddle, and it found no other near it. So this pair's saddles are easily missed, and a far lower one may exist."]}, "run_times": ["search over shapes, conformers and spins, with the learned potential OrbMol-v2, 4 runs (8 to 20 atoms): 30 to 132 s each on 4 vCPUs (AMD EPYC).", "ωB97X-D3(BJ) relaxations and vibrations, and single points in four functionals, in PySCF, 3 runs (8 to 14 atoms): 154 to 1,043 s each on 8 vCPUs (AMD EPYC).", "ωB97X-D3(BJ) relaxations and vibrations, and single points in four functionals, in PySCF, 2 runs (20 atoms): 1,335 to 1,747 s each on 16 vCPUs (AMD EPYC).", "search for a reaction's path, with the learned potential OrbMol-v2, 2 runs (28 atoms): 3,606 to 6,173 s each on 16 vCPUs (AMD EPYC).", "ωB97X-D3(BJ) saddle search and vibrations, and single points in four functionals, in PySCF (28 atoms): 4,930 s on 32 vCPUs (AMD EPYC).", "ωB97X-D3(BJ) relaxation of a complex, its vibrations, and single points in four functionals, in PySCF (28 atoms): 7,419 s on 32 vCPUs (Intel Xeon)."]}